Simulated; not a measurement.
{"formula": "LaMnNi4", "space_group": "Cmmm", "property": "orbital make-up of the electronic states", "method": {"name": "r²SCAN, with Löwdin's projections of the states", "program": "our DFT code", "known_error": "In our tests on 61 crystals, our DFT code and VASP agreed within 0.05 eV on a centre and 1 point on a share nine times in ten, but another choice of orbitals often changes a share by 10 to 60% of itself, and typically moves a centre by 0.1 eV, or by 0.3 for an early metal's d and 0.7 for a metal's p."}, "notes": ["Our DFT code projects the states on free atoms' orbitals, made orthogonal by Löwdin's method, and our own script averages over energy, so counts and shares are approximate.", "A shell's centre is the mean energy of the middle 80% of its filled states, over all its element's atoms, and its marks are the means around their 10% and 90% points. Its count includes its share of the bonds, so a formally empty shell has one too.", "Energies are from the Fermi level, and states are counted down to −12 eV, or −17 for La 5d. A shell may have gaps between its marks, so its centre is a mean and needn't be a level. Weight in a distant band can pull a mark far out, and the centre too.", "Densities of states are of both spins, and are converged to about 5%, except beside narrow peaks and in dips. Those at the Fermi level are averaged over about 0.1 eV, so beside a steep edge they take in its tail.", "The rest of the states lies in shells that aren't named, such as most elements' outer s, or in no orbital, as between the atoms. Most metals' empty p shells aren't projected on, so their neighbours' counts and shares take in part of that weight.", "The d shell of La is wide enough to take in part of the neighbours' states, so its weight in the filled states and at the Fermi level can be too high.", "The f shell of La is empty in the free atom, so its count is mixed in from other states, and its weight in the filled states and at the Fermi level depends much on the projection.", "The remaining notes are on the crystal's structure and ground state.", "r²SCAN can give a metal moments that are too large, or that the real one lacks, and can choose the wrong order."], "values": {"filled_shells": {"La 5d": {"electrons_per_atom": 2.6, "centre_eV": -2.72, "lower_mark_eV": -4.9, "upper_mark_eV": -0.7}, "La 4f": {"electrons_per_atom": 0.2, "centre_eV": -1.8, "lower_mark_eV": -3.5, "upper_mark_eV": -0.5}, "Mn 3d": {"electrons_per_atom": 5.6, "centre_eV": -2.87, "lower_mark_eV": -4.2, "upper_mark_eV": -1.0}, "Ni 3d": {"electrons_per_atom": 8.9, "centre_eV": -1.8, "lower_mark_eV": -3.3, "upper_mark_eV": -0.6}}, "states_at_the_fermi_level_per_eV_per_atom": 0.63, "mean_states_per_eV_per_atom_in_ranges_from_the_fermi_level": {"−1.5 to 0 eV": 1.92, "−0.3 to 0 eV": 0.62, "0 to 0.3 eV": 0.51, "0 to 1.5 eV": 0.64}, "shares_at_the_fermi_level_percent": {"Ni 3d": 52, "La 5d": 13, "Mn 3d": 11, "La 4f": 1, "the rest": 23}, "states_at_the_fermi_level_per_eV_per_atom_of_its_element": {"La 5d": 0.5, "La 4f": 0.053, "Mn 3d": 0.39, "Ni 3d": 0.49}}, "structure": {"cell": {"a": 5.062, "b": 8.678, "c": 4.034}, "sites": [["La", "2a", 0, 0, 0], ["Mn", "2c", 0.5, 0, 0.5], ["Ni", "4f", 0.25, 0.25, 0.5], ["Ni", "4i", 0, 0.3231, 0]], "relaxed_in": "r²SCAN", "starting_structure": "a guess, made by putting other elements into another crystal's structure, and relaxing or resizing it with learned potentials"}, "ground_state": {"method": "r²SCAN", "program": "our DFT code", "energy_above_hull_meV_per_atom": 19, "magnetic_order": "ferromagnetic"}, "notes_on_the_results": {"notes": ["Within 1.5 eV of the Fermi level the density of states, per eV and atom and averaged over about 0.1 eV, is highest (2.76) at −0.70 eV. Within 1.5 eV of the Fermi level it is lowest (0.43) at +0.25 eV."]}, "run_times": {"this_property": ["Our DFT code, r²SCAN single point with density of states (6 atoms, 576 k-points, 3,600-point k-mesh for the density of states, spin-polarised): 42 s on 16 vCPUs (AMD EPYC)."]}}